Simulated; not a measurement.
{"material": "Fm-3m CoSi₂(111) on P2₁/c HfO₂(10-1)", "family": "metals on semiconductors and insulators", "design": {"substrate": "HfO2", "film": "CoSi2", "fit": 1}, "method": "One abrupt interface between two stoichiometric slabs in vacuum, at 0 K, with the film strained to the substrate. Indices are on the axes of each space group's standard setting. Each crystal was relaxed beforehand in r²SCAN+rVV10 in VASP. The learned potential PET-MAD ranked its faces and endings, and with D3 chose the arrangement, and but for magnetic metals and some other magnets set the film's thinning and inner displacements and each slab's far face, which DFT holds as they are. r²SCAN+rVV10 in our DFT code (PAW, 480 eV, dipole correction) relaxed up to 6 Å on each side of the interface, and the same atoms of each slab alone, for up to three pairs of endings. The values are those of the pair with the highest work of separation less the cost of its two cuts, which is the potential's less what the bare slabs gain in DFT. Band edges are those of the unstrained bulk crystals in HSE06, plus any spin–orbit shift from r²SCAN in VASP, lined up by the atoms' potentials in each slab's middle, and followed to the interface along any field there.", "check_against_measurements": {"summary": "The barriers were compared with published measurements on 249 pairs, whatever face was measured and with a pair's two barriers related by its measured gap, and were 0.45 eV off for electrons and 0.53 for holes (root mean square), with the largest misses on wide gaps. Their differences between two substrates under one metal beat predicting none, though for electrons only narrowly without the gaps of over 5 eV, but those between two metals on one substrate didn't: they were 0.44 eV off against 0.38, though 70% of those measured at 0.2 eV or more had the right sign. The works were compared with those of 62 pairs, mostly from liquid drops on ceramics or glass and then raised by 28% (the median by which the solid metals' calculated surface energies exceed their liquids' measured surface tensions), and were 0.76 J/m² too high on average, most of all on nitrides, SiC and diamond, and their differences were worse than predicting none (1.04 against 0.54 J/m²). The dipole is unchecked. Where two metals' barriers were calculated to differ by 0.65 eV or more, the measured difference was typically a third of that, so a ranking of metals is the calculation's, and may not hold in real contacts. The 25 electron barriers that were calculated at 0.6 eV or less, with 1.5 eV or more for holes, were 0.5 eV too low on average. About a fifth of the library was added after this comparison: most of its magnets, ordered alloys and semimetals, every crystal of over 24 atoms, and those with Pr, Nd or a noble gas. Eleven electron barriers with those metals, seven of them Cr's, were then 0.77 eV off, or 0.43 without Cr on BN, which was 2.2 eV too low. Three more were stopped unfinished.", "properties": {"electron barrier": {"bar": "missed, with an error in a change of substrate of 0.63 eV, against a bar of 0.40 and 1.31 for predicting no change", "least_change_taken_as_resolved": "0.65 eV"}, "hole barrier": {"bar": "missed, with an error in a change of substrate of 0.80 eV, against a bar of 0.40 and 1.71 for predicting no change", "least_change_taken_as_resolved": "0.8 eV"}}, "failed": {"a barrier's change between two metals on one substrate": "an error of 0.44 eV, against a bar of 0.40 and 0.38 for predicting no change", "work of separation": "an error in a change of 1.04 J/m², against a bar of 0.45 and 0.54 for predicting no change"}}, "known_limit": "Against measurements of liquid metals on crystals with a gap, this method's works of separation did worse than predicting no change. They are those of ideal, clean faces, and can be many times the measured ones, above all on diamond, SiC and nitrides.", "warnings": ["Nothing tests how far the two crystals would react in time, or whether this interface could be grown. Other faces, endings or oxygen contents can give very different values."], "caution": "Some of these results are doubtful; see the notes after them.", "substrate": {"formula": "HfO2", "space_group": "P2_1/c", "lattice_lengths_A": [5.093, 5.17, 5.267], "face": "(10-1)", "cells_in_the_ending": 1, "outer_planes_before_relaxing": "O, HfO at 0.7 Å, HfO at 1.1 Å, O₂ at 1.9 Å (the cut goes through a plane of O₂, and leaves it partly filled, with O)", "on_the_relaxed_bare_face": "each element's outermost atom lies at a depth of 0.0 Å for O and 1.0 Å for Hf", "hse06_gap_eV": 5.67, "r2scan_rvv10_gap_without_spin_orbit_coupling_eV": 4.57, "spin_orbit_coupling_included": true, "bare_ionisation_energy_eV": 7.58, "bare_electron_affinity_eV": 1.91}, "film": {"formula": "CoSi2", "space_group": "Fm-3m", "lattice_lengths_A": [5.308, 5.308, 5.308], "face": "(111)", "cells_in_the_ending": 1, "outer_planes_before_relaxing": "Si, Co at 0.8 Å, Si at 1.5 Å", "on_the_relaxed_bare_face": "each element's outermost atom lies at a depth of 0.0 Å for Si and 0.6 Å for Co", "note": "The lattice lengths are the unstrained crystal's, and the bare levels the strained film's.", "bare_work_function_eV": 5.12}, "fit": "8 cells of CoSi₂(111) on 3 of HfO₂(10-1), with [1-21] along [101], in 103.9 Å² and 276 atoms; the film is strained by +3.3% and +3.1% in the plane and −1.8% along its normal", "values": {"electron_barrier_eV": 1.68, "hole_barrier_eV": 3.98, "work_of_separation_J_per_m2": 1.43, "shortest_distance_across_A": 1.69, "interface_dipole_eV": 1.52}, "standard_errors": {}, "definitions": {"electron_barrier_eV": "The substrate's conduction edge less the Fermi level.", "hole_barrier_eV": "The Fermi level less the substrate's valence edge.", "work_of_separation_J_per_m2": "The energy to part the interface into two relaxed slabs, with the film still strained.", "shortest_distance_across_A": "The shortest distance between an atom of the substrate and one of the film.", "interface_dipole_eV": "How far joining raises the film's levels against the substrate's, from where a common vacuum level puts them."}, "search": ["the learned potential PET-MAD, with D3's dispersion, relaxed 32 placings, and has a work of separation of 1.46 J/m² for this one", "HfO₂ ends, before relaxing and in one cell of its face, in O, HfO at 0.7 Å, HfO at 1.1 Å, O₂ at 1.9 Å (the cut goes through a plane of O₂, and leaves it partly filled, with O)", "CoSi₂ ends, before relaxing and in one cell of its face, in Si, Co at 0.8 Å, Si at 1.5 Å"], "other_endings": [], "bonding": "shortest distance across 1.69 Å (Si–O, the film's atom first); contacts within 1.17 times their covalent radii and 0.7 Å of both atoms' shortest: Si–O 4.8 per nm² at 1.69–1.85 Å, Co–O 1.9 per nm² at 2.14–2.15 Å, Co–Hf 4.8 per nm² at 2.68–3.33 Å, Si–Hf 1.9 per nm² at 2.75–3.34 Å", "structure": {"cell_A": [[0.0, 6.701, 0.0], [-15.511, 0.0, 0.0], [0.0, 0.0, 44.8]], "symbols": "O Hf O O Hf O O Hf O O Hf O O Hf O O Hf O O Hf O O Hf O O Hf O O Hf O O Hf O O Hf O O Hf O O Hf O O Hf O O Hf O O Hf O O Hf O O Hf O O Hf O O Hf O O Hf O O Hf O O Hf O O Hf O O Hf O O Hf O O Hf O O Hf O O Hf O O Hf O O Hf O O Hf O O Hf O O Hf O O Hf O O Hf O O Hf O O Hf O O Hf O O Hf O O Hf O O Hf O O Hf O O Hf O O Hf O O Hf O O Hf O O Hf O O Hf O O Hf O O Hf O O Hf O O Hf O O Hf O O Hf O O Hf O O Hf O O Hf O O Hf O Si Co Si Si Co Si Si Co Si Si Co Si Si Co Si Si Co Si Si Co Si Si Co Si Si Co Si Si Co Si Si Co Si Si Co Si Si Co Si Si Co Si Si Co Si Si Co Si Si Co Si Si Co Si Si Co Si Si Co Si Si Co Si Si Co Si Si Co Si Si Co Si Si Co Si Si Co Si Si Co Si Si Co Si Si Co Si Si Co Si Si Co Si Si Co Si", "substrate_atoms": 180, "positions_from_the_learned_potential_A": [[-5.58, 5.87, 6.75], [-5.34, 0.94, 7.69], [-6.39, 2.89, 7.66], [-9.11, 2.55, 7.87], [-10.25, 4.4, 8.07], [-9.37, 6.37, 8.71], [-6.84, 0.72, 8.92], [-7.6, 2.69, 9.36], [-6.49, 4.68, 9.56], [-9.01, 4.21, 9.9], [-7.96, 6.15, 10.11], [-8.63, 1.39, 10.64], [-6.05, 2.51, 10.83], [-5.39, 4.4, 11.48], [-6.41, 6.39, 11.63], [-9.09, 5.92, 11.9], [-10.13, 1.22, 12.0], [-9.49, 3.14, 12.67], [-6.91, 4.24, 12.83], [-7.54, 6.17, 13.46], [-6.5, 1.45, 13.6], [-9.01, 0.97, 13.87], [-7.97, 2.94, 14.01], [-8.6, 4.88, 14.64], [-6.02, 5.98, 14.8], [-5.38, 1.21, 15.44], [-6.42, 3.19, 15.58], [-9.09, 2.71, 15.84], [-10.13, 4.68, 15.98], [-9.49, 6.62, 16.62], [-6.91, 1.02, 16.78], [-7.54, 2.96, 17.41], [-6.5, 4.93, 17.55], [-9.01, 4.45, 17.82], [-7.97, 6.43, 17.96], [-8.6, 1.66, 18.59], [-6.02, 2.76, 18.75], [-5.38, 4.7, 19.39], [-6.42, 6.67, 19.53], [-9.09, 6.19, 19.79], [-10.13, 1.47, 19.93], [-9.49, 3.4, 20.56], [-6.91, 4.5, 20.73], [-7.54, 6.44, 21.34], [-6.49, 1.71, 21.56], [-9.01, 1.22, 21.75], [-7.98, 3.2, 21.88], [-8.63, 5.12, 22.46], [-6.14, 6.27, 22.88], [-5.4, 1.48, 23.4], [-6.41, 3.46, 23.62], [-9.03, 2.91, 23.71], [-10.11, 4.91, 23.81], [-9.46, 0.14, 24.37], [-6.76, 1.28, 24.96], [-7.56, 3.21, 25.4], [-6.5, 5.13, 25.84], [-8.96, 4.69, 25.49], [-8.1, 6.6, 25.78], [-8.87, 1.86, 26.28], [-0.41, 5.87, 6.75], [-0.17, 0.94, 7.69], [-1.22, 2.89, 7.66], [-3.94, 2.55, 7.87], [-5.08, 4.4, 8.07], [-4.2, 6.37, 8.71], [-1.67, 0.72, 8.92], [-2.43, 2.69, 9.36], [-1.32, 4.68, 9.56], [-3.84, 4.21, 9.9], [-2.79, 6.15, 10.11], [-3.46, 1.39, 10.64], [-0.88, 2.51, 10.83], [-0.22, 4.4, 11.48], [-1.24, 6.39, 11.63], [-3.92, 5.92, 11.9], [-4.96, 1.22, 12.0], [-4.32, 3.14, 12.67], [-1.74, 4.24, 12.83], [-2.37, 6.17, 13.46], [-1.33, 1.45, 13.6], [-3.84, 0.97, 13.87], [-2.8, 2.94, 14.01], [-3.43, 4.88, 14.64], [-0.85, 5.98, 14.8], [-0.21, 1.21, 15.44], [-1.25, 3.19, 15.58], [-3.92, 2.71, 15.84], [-4.96, 4.68, 15.98], [-4.32, 6.62, 16.62], [-1.74, 1.02, 16.78], [-2.37, 2.96, 17.41], [-1.33, 4.93, 17.55], [-3.84, 4.45, 17.82], [-2.8, 6.43, 17.96], [-3.43, 1.66, 18.59], [-0.85, 2.76, 18.75], [-0.21, 4.7, 19.39], [-1.25, 6.67, 19.53], [-3.92, 6.19, 19.79], [-4.96, 1.47, 19.93], [-4.32, 3.4, 20.56], [-1.74, 4.5, 20.73], [-2.38, 6.44, 21.35], [-1.33, 1.69, 21.54], [-3.86, 1.22, 21.79], [-2.81, 3.19, 21.89], [-3.48, 5.12, 22.52], [-0.9, 6.27, 22.84], [-0.22, 1.48, 23.4], [-1.21, 3.42, 23.49], [-3.86, 2.94, 23.77], [-4.93, 4.97, 23.91], [-4.23, 0.22, 24.5], [-1.6, 1.35, 24.96], [-2.42, 3.31, 25.3], [-1.37, 5.13, 25.38], [-3.83, 4.73, 25.59], [-2.79, 6.59, 25.87], [-3.56, 2.01, 26.58], [-10.75, 5.87, 6.75], [-10.51, 0.94, 7.69], [-11.56, 2.89, 7.66], [-14.28, 2.55, 7.87], [-15.42, 4.4, 8.07], [-14.54, 6.37, 8.71], [-12.01, 0.72, 8.92], [-12.77, 2.69, 9.36], [-11.66, 4.68, 9.56], [-14.18, 4.21, 9.9], [-13.13, 6.15, 10.11], [-13.8, 1.39, 10.64], [-11.22, 2.51, 10.83], [-10.56, 4.4, 11.48], [-11.58, 6.39, 11.63], [-14.26, 5.92, 11.9], [-15.3, 1.22, 12.0], [-14.66, 3.14, 12.67], [-12.08, 4.24, 12.83], [-12.71, 6.17, 13.46], [-11.67, 1.45, 13.6], [-14.18, 0.97, 13.87], [-13.14, 2.94, 14.01], [-13.77, 4.88, 14.64], [-11.19, 5.98, 14.8], [-10.56, 1.21, 15.44], [-11.59, 3.19, 15.58], [-14.26, 2.71, 15.84], [-15.3, 4.68, 15.98], [-14.66, 6.62, 16.62], [-12.08, 1.02, 16.78], [-12.71, 2.96, 17.41], [-11.67, 4.93, 17.55], [-14.18, 4.45, 17.82], [-13.14, 6.43, 17.96], [-13.77, 1.66, 18.59], [-11.19, 2.76, 18.75], [-10.56, 4.7, 19.39], [-11.59, 6.67, 19.53], [-14.26, 6.19, 19.79], [-15.3, 1.47, 19.93], [-14.66, 3.4, 20.56], [-12.08, 4.5, 20.73], [-12.74, 6.45, 21.35], [-11.7, 1.71, 21.48], [-14.2, 1.25, 21.84], [-13.15, 3.24, 21.88], [-13.81, 5.13, 22.57], [-11.27, 6.27, 22.74], [-10.53, 1.47, 23.28], [-11.57, 3.39, 23.41], [-14.23, 3.01, 23.89], [-15.33, 5.01, 24.01], [-14.55, 0.21, 24.6], [-11.85, 1.4, 24.91], [-12.7, 3.31, 25.19], [-11.72, 5.12, 25.26], [-14.16, 4.74, 25.97], [-12.92, 6.63, 25.82], [-13.4, 2.13, 26.75], [-6.58, 0.62, 38.05], [-6.58, 2.86, 37.47], [-8.52, 1.74, 36.77], [-6.58, 2.85, 35.18], [-8.52, 1.73, 34.46], [-6.58, 0.62, 33.76], [-8.51, 1.73, 32.17], [-6.59, 0.62, 31.46], [-6.59, 2.85, 30.71], [-6.59, 0.6, 29.17], [-6.57, 2.88, 28.36], [-8.57, 1.81, 27.94], [-10.46, 0.62, 38.05], [-10.46, 2.86, 37.47], [-12.4, 1.74, 36.77], [-10.46, 2.85, 35.18], [-12.4, 1.73, 34.46], [-10.46, 0.62, 33.76], [-12.4, 1.73, 32.18], [-10.46, 0.61, 31.48], [-10.46, 2.86, 30.84], [-10.4, 0.61, 29.24], [-10.53, 2.93, 28.61], [-12.35, 1.74, 28.08], [-8.52, 3.97, 38.05], [-8.52, 6.21, 37.47], [-10.46, 5.09, 36.77], [-8.52, 6.2, 35.18], [-10.46, 5.08, 34.46], [-8.52, 3.97, 33.76], [-10.46, 5.08, 32.18], [-8.51, 3.96, 31.46], [-8.51, 6.2, 30.75], [-8.48, 4.02, 29.16], [-8.49, 6.23, 28.41], [-10.46, 5.13, 27.96], [-14.34, 0.62, 38.05], [-14.34, 2.86, 37.47], [-0.76, 1.74, 36.77], [-14.34, 2.85, 35.18], [-0.77, 1.73, 34.46], [-14.34, 0.62, 33.76], [-0.77, 1.74, 32.18], [-14.34, 0.61, 31.49], [-14.35, 2.85, 30.75], [-14.35, 0.58, 29.26], [-14.38, 2.82, 28.46], [-0.74, 1.64, 27.95], [-12.4, 3.97, 38.05], [-12.4, 6.21, 37.47], [-14.34, 5.09, 36.77], [-12.4, 6.2, 35.18], [-14.34, 5.08, 34.46], [-12.4, 3.97, 33.76], [-14.36, 5.08, 32.18], [-12.42, 3.97, 31.47], [-12.41, 6.2, 30.77], [-12.46, 4.04, 29.22], [-12.42, 6.25, 28.41], [-14.38, 5.04, 27.76], [-2.7, 0.62, 38.05], [-2.7, 2.86, 37.47], [-4.64, 1.74, 36.77], [-2.7, 2.85, 35.18], [-4.65, 1.73, 34.46], [-2.7, 0.62, 33.76], [-4.66, 1.74, 32.17], [-2.71, 0.63, 31.49], [-2.7, 2.85, 30.72], [-2.7, 0.63, 29.26], [-2.65, 2.8, 28.32], [-4.75, 1.69, 27.78], [-0.77, 3.97, 38.05], [-0.76, 6.21, 37.47], [-2.7, 5.09, 36.77], [-0.77, 6.2, 35.18], [-2.71, 5.08, 34.46], [-0.77, 3.97, 33.76], [-2.72, 5.09, 32.17], [-0.78, 3.96, 31.45], [-0.77, 6.2, 30.78], [-0.74, 3.92, 29.2], [-0.77, 6.18, 28.49], [-2.71, 5.05, 28.13], [-4.64, 3.97, 38.05], [-4.64, 6.21, 37.47], [-6.58, 5.09, 36.77], [-4.64, 6.2, 35.18], [-6.59, 5.08, 34.46], [-4.64, 3.97, 33.76], [-6.57, 5.08, 32.16], [-4.64, 3.95, 31.43], [-4.65, 6.21, 30.77], [-4.67, 3.94, 29.16], [-4.6, 6.24, 28.49], [-6.46, 5.08, 27.67]], "relaxed_positions_A": [[-5.58, 5.87, 6.75], [-5.34, 0.94, 7.69], [-6.39, 2.89, 7.66], [-9.11, 2.55, 7.87], [-10.25, 4.4, 8.07], [-9.37, 6.37, 8.71], [-6.84, 0.72, 8.92], [-7.6, 2.69, 9.36], [-6.49, 4.68, 9.56], [-9.01, 4.21, 9.9], [-7.96, 6.15, 10.11], [-8.63, 1.39, 10.64], [-6.05, 2.51, 10.83], [-5.39, 4.4, 11.48], [-6.41, 6.39, 11.63], [-9.09, 5.92, 11.9], [-10.13, 1.22, 12.0], [-9.49, 3.14, 12.67], [-6.91, 4.24, 12.83], [-7.54, 6.17, 13.46], [-6.5, 1.45, 13.6], [-9.01, 0.97, 13.87], [-7.97, 2.94, 14.01], [-8.6, 4.88, 14.64], [-6.02, 5.98, 14.8], [-5.38, 1.21, 15.44], [-6.42, 3.19, 15.58], [-9.09, 2.71, 15.84], [-10.13, 4.68, 15.98], [-9.49, 6.62, 16.62], [-6.91, 1.02, 16.78], [-7.54, 2.96, 17.41], [-6.5, 4.93, 17.55], [-9.01, 4.45, 17.82], [-7.97, 6.43, 17.96], [-8.6, 1.66, 18.59], [-6.02, 2.76, 18.75], [-5.38, 4.7, 19.39], [-6.42, 6.67, 19.53], [-9.09, 6.19, 19.79], [-10.13, 1.47, 19.93], [-9.49, 3.4, 20.56], [-6.91, 4.5, 20.73], [-7.54, 6.43, 21.37], [-6.48, 1.72, 21.55], [-9.0, 1.22, 21.72], [-7.97, 3.2, 21.9], [-8.63, 5.13, 22.45], [-6.12, 6.27, 22.85], [-5.4, 1.49, 23.4], [-6.42, 3.48, 23.62], [-9.06, 2.92, 23.68], [-10.1, 4.9, 23.82], [-9.47, 0.14, 24.37], [-6.76, 1.28, 24.91], [-7.52, 3.2, 25.46], [-6.46, 5.15, 25.82], [-8.9, 4.68, 25.46], [-8.08, 6.59, 25.77], [-8.86, 1.86, 26.25], [-0.41, 5.87, 6.75], [-0.17, 0.94, 7.69], [-1.22, 2.89, 7.66], [-3.94, 2.55, 7.87], [-5.08, 4.4, 8.07], [-4.2, 6.37, 8.71], [-1.67, 0.72, 8.92], [-2.43, 2.69, 9.36], [-1.32, 4.68, 9.56], [-3.84, 4.21, 9.9], [-2.79, 6.15, 10.11], [-3.46, 1.39, 10.64], [-0.88, 2.51, 10.83], [-0.22, 4.4, 11.48], [-1.24, 6.39, 11.63], [-3.92, 5.92, 11.9], [-4.96, 1.22, 12.0], [-4.32, 3.14, 12.67], [-1.74, 4.24, 12.83], [-2.37, 6.17, 13.46], [-1.33, 1.45, 13.6], [-3.84, 0.97, 13.87], [-2.8, 2.94, 14.01], [-3.43, 4.88, 14.64], [-0.85, 5.98, 14.8], [-0.21, 1.21, 15.44], [-1.25, 3.19, 15.58], [-3.92, 2.71, 15.84], [-4.96, 4.68, 15.98], [-4.32, 6.62, 16.62], [-1.74, 1.02, 16.78], [-2.37, 2.96, 17.41], [-1.33, 4.93, 17.55], [-3.84, 4.45, 17.82], [-2.8, 6.43, 17.96], [-3.43, 1.66, 18.59], [-0.85, 2.76, 18.75], [-0.21, 4.7, 19.39], [-1.25, 6.67, 19.53], [-3.92, 6.19, 19.79], [-4.96, 1.47, 19.93], [-4.32, 3.4, 20.56], [-1.74, 4.5, 20.73], [-2.38, 6.44, 21.38], [-1.33, 1.7, 21.53], [-3.84, 1.23, 21.77], [-2.8, 3.2, 21.9], [-3.48, 5.13, 22.52], [-0.89, 6.28, 22.81], [-0.22, 1.49, 23.41], [-1.21, 3.43, 23.48], [-3.87, 2.95, 23.76], [-4.94, 4.97, 23.93], [-4.23, 0.22, 24.48], [-1.63, 1.36, 24.9], [-2.42, 3.31, 25.32], [-1.37, 5.15, 25.37], [-3.8, 4.75, 25.57], [-2.79, 6.61, 25.86], [-3.57, 2.01, 26.54], [-10.75, 5.87, 6.75], [-10.51, 0.94, 7.69], [-11.56, 2.89, 7.66], [-14.28, 2.55, 7.87], [-15.42, 4.4, 8.07], [-14.54, 6.37, 8.71], [-12.01, 0.72, 8.92], [-12.77, 2.69, 9.36], [-11.66, 4.68, 9.56], [-14.18, 4.21, 9.9], [-13.13, 6.15, 10.11], [-13.8, 1.39, 10.64], [-11.22, 2.51, 10.83], [-10.56, 4.4, 11.48], [-11.58, 6.39, 11.63], [-14.26, 5.92, 11.9], [-15.3, 1.22, 12.0], [-14.66, 3.14, 12.67], [-12.08, 4.24, 12.83], [-12.71, 6.17, 13.46], [-11.67, 1.45, 13.6], [-14.18, 0.97, 13.87], [-13.14, 2.94, 14.01], [-13.77, 4.88, 14.64], [-11.19, 5.98, 14.8], [-10.56, 1.21, 15.44], [-11.59, 3.19, 15.58], [-14.26, 2.71, 15.84], [-15.3, 4.68, 15.98], [-14.66, 6.62, 16.62], [-12.08, 1.02, 16.78], [-12.71, 2.96, 17.41], [-11.67, 4.93, 17.55], [-14.18, 4.45, 17.82], [-13.14, 6.43, 17.96], [-13.77, 1.66, 18.59], [-11.19, 2.76, 18.75], [-10.56, 4.7, 19.39], [-11.59, 6.67, 19.53], [-14.26, 6.19, 19.79], [-15.3, 1.47, 19.93], [-14.66, 3.4, 20.56], [-12.08, 4.5, 20.73], [-12.73, 6.44, 21.37], [-11.69, 1.72, 21.47], [-14.19, 1.26, 21.82], [-13.15, 3.24, 21.89], [-13.81, 5.14, 22.56], [-11.23, 6.26, 22.69], [-10.53, 1.47, 23.29], [-11.58, 3.4, 23.4], [-14.22, 3.02, 23.89], [-15.33, 5.01, 24.02], [-14.56, 0.23, 24.58], [-11.87, 1.38, 24.86], [-12.69, 3.31, 25.21], [-11.72, 5.13, 25.23], [-14.16, 4.76, 25.95], [-12.94, 6.64, 25.82], [-13.41, 2.08, 26.7], [-6.6, 0.62, 38.04], [-6.59, 2.86, 37.45], [-8.53, 1.74, 36.76], [-6.6, 2.85, 35.17], [-8.54, 1.74, 34.45], [-6.6, 0.62, 33.75], [-8.52, 1.74, 32.14], [-6.59, 0.63, 31.45], [-6.59, 2.86, 30.67], [-6.59, 0.62, 29.15], [-6.58, 2.89, 28.33], [-8.58, 1.8, 27.92], [-10.47, 0.62, 38.04], [-10.47, 2.86, 37.45], [-12.41, 1.74, 36.76], [-10.47, 2.85, 35.17], [-12.42, 1.74, 34.45], [-10.47, 0.62, 33.75], [-12.41, 1.74, 32.15], [-10.47, 0.62, 31.47], [-10.46, 2.86, 30.82], [-10.41, 0.63, 29.19], [-10.52, 2.92, 28.58], [-12.36, 1.75, 28.05], [-8.54, 3.97, 38.04], [-8.53, 6.21, 37.45], [-10.47, 5.09, 36.76], [-8.54, 6.2, 35.17], [-10.48, 5.09, 34.45], [-8.54, 3.97, 33.75], [-10.46, 5.09, 32.14], [-8.52, 3.98, 31.44], [-8.51, 6.21, 30.73], [-8.48, 4.02, 29.13], [-8.48, 6.24, 28.4], [-10.46, 5.14, 27.95], [-14.35, 0.62, 38.04], [-14.35, 2.86, 37.45], [-0.78, 1.74, 36.76], [-14.35, 2.85, 35.17], [-0.78, 1.74, 34.45], [-14.35, 0.62, 33.75], [-0.77, 1.75, 32.14], [-14.35, 0.62, 31.48], [-14.36, 2.85, 30.74], [-14.35, 0.59, 29.23], [-14.38, 2.83, 28.46], [-0.76, 1.66, 27.95], [-12.41, 3.97, 38.04], [-12.41, 6.21, 37.45], [-14.35, 5.09, 36.76], [-12.41, 6.2, 35.17], [-14.36, 5.09, 34.45], [-12.41, 3.97, 33.75], [-14.36, 5.08, 32.15], [-12.42, 3.97, 31.45], [-12.42, 6.21, 30.76], [-12.46, 4.05, 29.18], [-12.42, 6.25, 28.42], [-14.39, 5.04, 27.76], [-2.72, 0.62, 38.04], [-2.72, 2.86, 37.45], [-4.66, 1.74, 36.76], [-2.72, 2.85, 35.17], [-4.66, 1.74, 34.45], [-2.72, 0.62, 33.75], [-4.66, 1.75, 32.13], [-2.71, 0.64, 31.49], [-2.72, 2.85, 30.69], [-2.72, 0.67, 29.26], [-2.67, 2.84, 28.32], [-4.77, 1.69, 27.73], [-0.78, 3.97, 38.04], [-0.78, 6.21, 37.45], [-2.72, 5.09, 36.76], [-0.78, 6.2, 35.17], [-2.72, 5.09, 34.45], [-0.78, 3.97, 33.75], [-2.72, 5.1, 32.13], [-0.79, 3.97, 31.43], [-0.78, 6.21, 30.76], [-0.74, 3.95, 29.16], [-0.77, 6.19, 28.48], [-2.71, 5.08, 28.14], [-4.66, 3.97, 38.04], [-4.66, 6.21, 37.45], [-6.59, 5.09, 36.76], [-4.66, 6.2, 35.17], [-6.6, 5.09, 34.45], [-4.66, 3.97, 33.75], [-6.58, 5.09, 32.13], [-4.65, 3.97, 31.43], [-4.66, 6.22, 30.75], [-4.68, 3.96, 29.13], [-4.59, 6.26, 28.47], [-6.45, 5.1, 27.65]], "largest_force_eV_per_A": 0.056}, "notes_on_the_results": {"warnings": ["HfO₂'s bare levels, and so the dipole, are those of its partly filled plane, and may be far from a real surface's. So may the line-up, where the crystals hardly bond."]}, "run_times": ["structure search with the learned potential PET-MAD and D3 (276 atoms): 869 s on 16 vCPUs (AMD EPYC).", "r²SCAN+rVV10 potentials and edges of a bulk crystal in our DFT code (12 atoms): 13 s on 16 vCPUs (AMD EPYC).", "HSE06 band edges of a bulk crystal in our DFT code (12 atoms): 9 s on 16 vCPUs (AMD EPYC).", "r²SCAN+rVV10 relaxation of a slab in our DFT code, 3 runs (96 to 276 atoms): 170 to 2,533 s each on 16 vCPUs (AMD EPYC, Intel Xeon).", "r²SCAN+rVV10 single point of a slab in our DFT code (276 atoms): 406 s on 60 vCPUs (AMD EPYC).", "r²SCAN+rVV10 single point of a slab in our DFT code, 2 runs (96 to 180 atoms): 94 to 320 s each on 16 vCPUs (AMD EPYC, Intel Xeon)."]}